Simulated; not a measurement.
{"formula": "FrFe2S3", "space_group": "Cmcm", "property": "orbital make-up of the electronic states", "method": {"name": "r²SCAN+rVV10, with Löwdin's projections of the states", "program": "our DFT code", "known_error": "In our tests on 61 crystals, our DFT code and VASP agreed within 0.05 eV on a centre and 1 point on a share nine times in ten, but another choice of orbitals often changes a share by 10 to 60% of itself, and typically moves a centre by 0.1 eV, or by 0.3 for an early metal's d and 0.7 for a metal's p."}, "notes": ["Our DFT code projects the states on free atoms' orbitals, made orthogonal by Löwdin's method, and our own script averages over energy, so counts and shares are approximate.", "A shell's centre is the mean energy of the middle 80% of its filled states, over all its element's atoms, and its marks are the means around their 10% and 90% points. Its count includes its share of the bonds, so a formally empty shell has one too.", "Energies are from the valence-band top, and states are counted down to −12 eV, or −17 for S 3p. A shell may have gaps between its marks, so its centre is a mean and needn't be a level. Weight in a distant band can pull a mark far out, and the centre too.", "The shares of the highest filled and the lowest empty state are means over any states that are degenerate with them. Those within 0.3 eV can differ, since a flatter band nearby can outweigh that state.", "The rest of the states lies in shells that aren't named, such as most elements' outer s, or in no orbital, as between the atoms. Most metals' empty p shells aren't projected on, so their neighbours' counts and shares take in part of that weight.", "The values leave out spin–orbit coupling.", "The remaining notes are on the crystal's structure and ground state.", "Nearly all the compounds of Fr from which the hull is built are copies of like elements' compounds, so a missing competing phase is likelier than usual.", "Without a U, the gap in r²SCAN+rVV10 of a compound with moments on an open d shell can be several times too narrow.", "r²SCAN+rVV10 can choose the wrong magnetic order, or give one to a crystal that really has none."], "values": {"filled_shells": {"Fe 3d": {"electrons_per_atom": 6.4, "centre_eV": -3.12, "lower_mark_eV": -5.0, "upper_mark_eV": -0.6}, "S 3p": {"electrons_per_atom": 4.8, "centre_eV": -2.87, "lower_mark_eV": -5.2, "upper_mark_eV": -0.7}}, "shares_within_0.3_eV_of_the_valence_band_top_percent": {"Fe 3d": 69, "S 3p": 25, "the rest": 6}, "shares_within_0.3_eV_of_the_conduction_band_bottom_percent": {"Fe 3d": 75, "S 3p": 18, "the rest": 7}, "shares_of_the_highest_filled_state_percent": {"Fe 3d": 75, "S 3p": 20, "the rest": 5}, "shares_of_the_lowest_empty_state_percent": {"Fe 3d": 73, "S 3p": 20, "the rest": 8}}, "structure": {"cell": {"a": 9.602, "b": 11.645, "c": 5.515}, "sites": [["Fr", "4c", 0, 0.1645, 0.25], ["Fe", "8e", 0.3617, 0, 0], ["S", "4c", 0, 0.6122, 0.25], ["S", "8g", 0.2373, 0.8934, 0.25]], "relaxed_in": "r²SCAN+rVV10", "starting_structure": "a guess, made by putting other elements into another crystal's structure, with its cell estimated from like compounds, by learned potentials and a fit to DFT's volumes"}, "ground_state": {"method": "r²SCAN+rVV10", "program": "our DFT code", "energy_above_hull_meV_per_atom": 0, "magnetic_order": "antiferromagnetic"}, "run_times": {"this_property": ["Our DFT code, r²SCAN+rVV10 single point with density of states (24 atoms, 60 k-points, 320-point k-mesh for the density of states, spin-polarised): 8.2 min on 16 vCPUs (Intel Xeon)."]}}